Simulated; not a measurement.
{"formula": "ZrV2Mn3", "space_group": "P4/mmm", "property": "orbital make-up of the electronic states", "method": {"name": "r²SCAN, with Löwdin's projections of the states", "program": "our DFT code", "known_error": "In our tests on 61 crystals, our DFT code and VASP agreed within 0.05 eV on a centre and 1 point on a share nine times in ten, but another choice of orbitals often changes a share by 10 to 60% of itself, and typically moves a centre by 0.1 eV, or by 0.3 for an early metal's d and 0.7 for a metal's p."}, "notes": ["Our DFT code projects the states on free atoms' orbitals, made orthogonal by Löwdin's method, and our own script averages over energy, so counts and shares are approximate.", "A shell's centre is the mean energy of the middle 80% of its filled states, over all its element's atoms, and its marks are the means around their 10% and 90% points. Its count includes its share of the bonds, so a formally empty shell has one too.", "Energies are from the Fermi level, and states are counted down to −12 eV, or −17 for Zr 4d and V 3d. A shell may have gaps between its marks, so its centre is a mean and needn't be a level. Weight in a distant band can pull a mark far out, and the centre too.", "Densities of states are of both spins, and are converged to about 5%, except beside narrow peaks and in dips. Those at the Fermi level are averaged over about 0.1 eV, so beside a steep edge they take in its tail.", "The rest of the states lies in shells that aren't named, such as most elements' outer s, or in no orbital, as between the atoms. Most metals' empty p shells aren't projected on, so their neighbours' counts and shares take in part of that weight.", "The remaining notes are on the crystal's structure and ground state.", "r²SCAN can give a metal moments that are too large, or that the real one lacks, and can choose the wrong order.", "r²SCAN's large moments on V or Mn made several metals' volumes over 5% too large in our tests."], "values": {"filled_shells": {"Zr 4d": {"electrons_per_atom": 3.3, "centre_eV": -1.73, "lower_mark_eV": -3.6, "upper_mark_eV": -0.3}, "V 3d": {"electrons_per_atom": 3.9, "centre_eV": -1.73, "lower_mark_eV": -3.4, "upper_mark_eV": -0.5}, "Mn 3d": {"electrons_per_atom": 5.7, "centre_eV": -2.51, "lower_mark_eV": -3.6, "upper_mark_eV": -1.0}}, "states_at_the_fermi_level_per_eV_per_atom": 0.58, "mean_states_per_eV_per_atom_in_ranges_from_the_fermi_level": {"−1.5 to 0 eV": 1.05, "−0.3 to 0 eV": 0.73, "0 to 0.3 eV": 0.44, "0 to 1.5 eV": 0.68}, "shares_at_the_fermi_level_percent": {"Mn 3d": 28, "V 3d": 24, "Zr 4d": 24, "the rest": 24}, "states_at_the_fermi_level_per_eV_per_atom_of_its_element": {"Zr 4d": 0.83, "V 3d": 0.42, "Mn 3d": 0.32}}, "structure": {"cell": {"a": 3.048, "c": 9.905}, "sites": [["Zr", "1a", 0, 0, 0], ["V", "2g", 0, 0, 0.3465], ["Mn", "1d", 0.5, 0.5, 0.5], ["Mn", "2h", 0.5, 0.5, 0.2069]], "relaxed_in": "r²SCAN", "starting_structure": "a guess, made by putting other elements into a known structure and scaling its cell"}, "ground_state": {"method": "r²SCAN", "program": "our DFT code", "energy_above_hull_meV_per_atom": 27, "magnetic_order": "ferrimagnetic"}, "notes_on_the_results": {"notes": ["Within 1.5 eV of the Fermi level the density of states, per eV and atom and averaged over about 0.1 eV, is highest (1.42) at −0.80 eV. Within 1.5 eV of the Fermi level it is lowest (0.39) at +0.25 eV."]}, "run_times": {"this_property": ["Our DFT code, r²SCAN single point with density of states (6 atoms, 576 k-points, 3,388-point k-mesh for the density of states, spin-polarised): 31 s on 16 vCPUs (AMD EPYC)."]}}